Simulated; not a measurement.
{"material": "amorphous Ge₁₄As₇S₆₀.₈Se₁₈.₂", "family": "chalcogenide glasses", "design": {"Ge": 14, "As": 7, "Sb": 0, "Si": 0, "Ga": 0, "chalcogens": {"S": 77, "Se": 23}}, "nominal_atomic_percent": {"Ge": 14, "As": 7, "S": 60.83, "Se": 18.17}, "method": "One small cell of this glass, which a learned potential quenched from the melt. r²SCAN-D3 in the DFT code relaxed the atoms without spin, in a cell whose volume the potential had set, and HSE06 was run on the result. A gap lies between a cell's highest filled and lowest empty levels at Γ. The gap without tail states leaves about four orbitals per hundred atoms out of each band. The formation energy is from the elements' crystals, with no correction. The quench is many orders of magnitude faster than any real melt's, and the glass has no hydrogen or pores, so a deposited film may be denser or lighter. This composition may crystallise or unmix when it is really melted. In tests r²SCAN-D3 lowered the potential's resting cells by 20 to 75 meV/atom, so the potential's structures are approximate.", "check_against_measurements": "None of these values has been checked against measurements.", "atoms_in_the_cell": {"As": 6, "Ge": 11, "S": 49, "Se": 15}, "shows_crystalline_order": false, "formation_energy_ev_per_atom": -0.067, "r2scan_gap_ev": 0.07, "r2scan_gap_without_tail_states_ev": 2.072, "hse06_gap_ev": 0.098, "hse06_gap_without_tail_states_ev": 2.747, "relaxation": {"converged": true, "steps": 25, "energy_change_ev": -3.063, "largest_force_left_ev_per_angstrom": 0.048}, "structure_from_the_learned_potential": {"cubic_cell_side_angstrom": 13.388, "positions_angstrom": {"As": [[9.227, 0.496, 9.172], [6.361, 0.766, 10.567], [5.496, 8.081, 11.106], [0.528, 7.121, 3.033], [7.11, 12.319, 6.967], [5.434, 7.457, 3.491]], "Ge": [[6.981, 3.986, 0.905], [1.74, 3.953, 10.009], [9.966, 12.037, 0.835], [1.755, 9.665, 5.216], [7.486, 7.515, 0.936], [8.988, 1.483, 0.825], [8.939, 9.187, 12.288], [5.212, 10.725, 4.856], [12.706, 12.725, 5.252], [12.835, 4.865, 12.012], [13.087, 6.701, 9.117]], "S": [[3.47, 10.626, 6.269], [5.911, 4.268, 4.984], [0.581, 12.392, 12.446], [12.227, 2.814, 11.281], [0.147, 4.941, 3.576], [11.98, 5.155, 0.691], [2.379, 12.866, 13.329], [7.571, 3.882, 6.154], [9.196, 2.606, 2.785], [7.049, 10.24, 6.017], [10.9, 8.937, 2.34], [8.655, 8.967, 10.052], [1.164, 8.329, 9.643], [13.255, 3.972, 1.798], [10.992, 0.599, 0.4], [7.268, 0.047, 4.962], [0.228, 10.066, 6.847], [4.246, 6.83, 9.594], [1.646, 5.187, 11.865], [11.806, 1.76, 7.254], [11.541, 7.903, 3.906], [11.692, 6.356, 10.822], [1.744, 8.435, 0.091], [4.276, 2.341, 13.289], [3.906, 9.703, 11.344], [3.423, 9.605, 13.317], [10.583, 10.678, 12.539], [13.311, 9.7, 10.516], [0.0, 0.434, 7.081], [8.089, 2.86, 12.693], [10.945, 0.394, 4.389], [7.307, 1.662, 8.692], [1.147, 10.463, 3.215], [4.863, 12.662, 9.62], [11.251, 2.229, 5.354], [5.585, 7.43, 5.784], [9.302, 12.338, 7.487], [0.832, 4.976, 8.239], [5.502, 12.837, 4.093], [4.835, 9.593, 2.992], [8.598, 4.537, 2.341], [8.11, 12.738, 10.772], [6.685, 9.417, 9.669], [7.895, 12.914, 1.012], [4.774, 5.569, 6.077], [9.376, 7.16, 13.184], [11.948, 10.704, 5.848], [7.664, 7.644, 3.153], [0.56, 2.071, 10.398]], "Se": [[10.551, 11.068, 2.945], [5.297, 2.584, 1.841], [6.974, 9.699, 0.113], [5.813, 5.94, 0.321], [1.235, 11.671, 10.411], [5.428, 4.998, 9.725], [1.077, 12.622, 3.647], [9.931, 5.855, 7.82], [1.936, 7.336, 4.956], [2.238, 1.63, 0.463], [11.659, 7.398, 7.344], [2.374, 6.74, 1.338], [3.915, 3.117, 9.499], [8.883, 5.644, 5.753], [2.965, 0.302, 9.702]]}}, "structure_relaxed_by_dft": {"cubic_cell_side_angstrom": 13.388, "positions_angstrom": {"As": [[8.785, 0.743, 9.206], [5.738, 0.751, 10.253], [5.177, 8.15, 11.076], [0.95, 7.371, 2.875], [7.109, 12.506, 6.745], [5.795, 6.954, 3.909]], "Ge": [[6.955, 4.02, 1.126], [1.237, 3.779, 9.894], [9.775, 12.095, 0.388], [2.008, 9.607, 5.505], [7.721, 7.564, 1.208], [8.936, 1.499, 0.681], [8.885, 9.087, 12.343], [5.403, 10.357, 5.08], [13.089, 13.005, 5.299], [12.3, 4.752, 11.895], [12.803, 6.854, 9.21]], "S": [[3.854, 10.053, 6.665], [6.797, 3.809, 5.606], [0.6, 12.335, 12.664], [11.581, 3.114, 10.509], [13.2, 5.385, 3.332], [11.558, 4.393, 0.602], [2.459, 12.712, 13.35], [8.593, 3.644, 6.616], [8.963, 2.254, 2.8], [7.34, 10.269, 6.141], [11.71, 9.66, 2.386], [8.334, 8.266, 10.313], [1.086, 8.177, 9.946], [13.279, 4.139, 1.745], [10.88, 0.614, 0.017], [7.138, 13.207, 4.584], [0.484, 10.383, 7.012], [4.482, 6.852, 9.354], [1.126, 4.815, 11.875], [11.794, 2.234, 6.775], [11.511, 8.529, 3.948], [11.369, 6.537, 10.91], [1.93, 7.797, 13.259], [4.77, 1.854, 13.159], [3.619, 9.811, 11.31], [3.14, 9.501, 13.274], [10.25, 10.824, 12.022], [13.265, 9.461, 11.048], [0.05, 0.996, 7.042], [8.056, 3.066, 12.777], [11.52, 0.621, 4.041], [6.942, 1.994, 8.758], [1.762, 10.778, 3.606], [4.419, 12.759, 8.96], [11.911, 2.53, 4.767], [6.163, 7.012, 6.152], [9.227, 12.954, 7.288], [0.395, 5.08, 8.271], [5.24, 12.484, 4.259], [4.977, 9.001, 3.369], [8.574, 4.273, 2.639], [7.457, 12.664, 10.333], [6.675, 9.409, 9.925], [7.757, 12.98, 0.738], [5.546, 5.088, 6.593], [9.719, 7.452, 0.247], [12.292, 10.982, 5.856], [7.988, 7.385, 3.387], [13.297, 1.992, 10.3]], "Se": [[9.94, 11.015, 2.508], [5.3, 2.505, 1.906], [6.978, 9.624, 0.257], [6.082, 6.054, 0.363], [0.436, 11.581, 10.557], [4.581, 4.973, 10.605], [1.916, 12.801, 4.47], [9.52, 6.998, 7.287], [1.848, 7.276, 5.109], [2.649, 1.607, 12.965], [11.616, 7.975, 7.453], [2.724, 6.524, 1.48], [3.511, 3.266, 9.393], [9.952, 5.162, 5.812], [2.519, 0.326, 8.676]]}}, "run_times": ["a learned potential's quench at 0.5 K/ps in LAMMPS, 4 melts to a run, 4 runs (398 to 401 atoms): 4,049 to 5,259 s each on 4 vCPUs (AMD EPYC, Intel Xeon).", "a learned potential's quench of 6 small cells in LAMMPS (79 atoms): 228 s on 4 vCPUs (AMD EPYC).", "r²SCAN-D3 relaxation, 6 runs (79 to 81 atoms): 134 to 504 s each on 16 vCPUs (AMD EPYC, Intel Xeon).", "r²SCAN-D3 single point, 6 runs (79 to 81 atoms): 6 to 13 s each on 16 vCPUs (AMD EPYC, Intel Xeon).", "HSE06 single point, 5 runs (79 to 81 atoms): 17 to 33 s each on 16 vCPUs (AMD EPYC, Intel Xeon).", "HSE06 single point (81 atoms): 470 s on 16 vCPUs (Intel Xeon)."]}